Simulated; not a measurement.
{"property": "energy of slip along a plane", "host": "ZrN", "host_structure": "rock-salt", "slip": "slip by 1/6[-1 -1 2] on (1 1 1)", "series": ["The slip by 1/6[-1 -1 2] on (1 1 1) in rock-salt crystals", "Slip in rock-salt ZrN"], "definition": "It's the generalised stacking-fault energy: the excess over the perfect crystal, for each unit of area, as the crystal above a plane slips on that below. Its highest value is the unstable fault energy, and isn't a dislocation's Peierls barrier. On the straight path the atoms and the cell relax only along the normal. No atom relaxes along the vector, and the plane keeps its smallest cell, so a lower route may exist.", "method": "r²SCAN in our DFT code, with plane waves and PAW, in a leaning periodic cell of 16 atoms with no vacuum, and one slip plane in its 21 Å. The learned potential PET-MAD mapped 77 shifts, up to 0.7 Å to either side of the straight path. It found no route over 4% lower, and r²SCAN's top fell by under 2% when it was shaken and freed sideways. The plane waves faded out smoothly about a cutoff of 510 eV, with Gaussian smearing of 0.2 eV, and energies are taken to zero width. It was relaxed on 17×17×3 (generalised) k-points, and its energy is on 25×25×4 (generalised). Our DFT code's search for lower electronic states ran on each final structure, and included magnetic ones. PBEsol, RPBE and LDA repeated the highest points and the end as single points on r²SCAN's structures, at 480, 480 and 480 eV. The structures were scaled by 0.993 for PBEsol, 1.007 for RPBE and 0.987 for LDA, which brings the pure host to that functional's own volume. As one of a random few per cent, r²SCAN's single points were repeated in VASP 6.6.1, at 520 eV and from our DFT code's moments, on the coarser mesh and with our DFT code's change to the finer one added. There is no spin–orbit coupling, and no vibration or temperature. Neighbours are listed out to 2.80 Å, or to 1.22 times the nearest one's distance if that is more.", "known_errors": "The energy of slip hasn't been checked against measurements. Cells half as long again moved six curves' tops by 0.3% on average. A search on a wider grid, with about four times the points, found no lower unbroken path for any of 20 curves drawn at random.", "geometry_r2SCAN": {"vector_in_the_printed_cells_ang": [-1.621, -0.936, 0.0], "its_length_ang": 1.872, "gap_between_the_atomic_planes_ang": 1.324}, "straight_path": {"highest_energy_mJ_per_m2": {"r2SCAN": 1517, "PBEsol": 1627, "RPBE": 1400, "LDA": 1707, "r2SCAN in VASP": 1512}, "agreement": "The methods agree on the sign. They span 307, or 20% of their mean size.", "its_share_of_the_vector": 0.58, "steepest_slope_r2SCAN_GPa": 23.19, "curve_r2SCAN": {"share_of_the_vector": [0.1, 0.2, 0.3, 0.4, 0.5, 0.58, 0.6, 0.7, 0.8, 0.9, 1.0], "energy_mJ_per_m2": [165, 549, 971, 1297, 1475, 1517, 1515, 1438, 1282, 1122, 1050], "restoring_stress_GPa": [16.27, 23.04, 20.9, 13.73, 5.85, 0.17, -1.14, -6.66, -9.16, -6.94, 0.0], "expansion_along_the_normal_ang": [0.02, 0.06, 0.12, 0.18, 0.22, 0.24, 0.25, 0.25, 0.25, 0.24, 0.23], "shortest_distance_across_the_plane_ang": ["Zr–N 2.24", "Zr–N 2.23", "Zr–N 2.24", "Zr–N 2.27", "Zr–N 2.28", "Zr–N 2.29", "Zr–N 2.29", "Zr–N 2.30", "Zr–N 2.31", "Zr–N 2.34", "Zr–N 2.39"]}, "at_the_highest_point_r2SCAN": {"on_the_coarser_mesh_mJ_per_m2": 1519, "nearest_inequivalent_atoms": [{"element": "Zr", "height_ang": -3.39, "neighbours_ang": "3 N at 2.264, 3 N at 2.308", "bader_charge_e": 2.0}, {"element": "N", "height_ang": -2.12, "neighbours_ang": "3 Zr at 2.264, 3 Zr at 2.287", "bader_charge_e": -1.98}, {"element": "Zr", "height_ang": -0.81, "neighbours_ang": "5 N at 2.289", "bader_charge_e": 1.78}, {"element": "N", "height_ang": 0.81, "neighbours_ang": "2 Zr at 2.291, 3 Zr at 2.296", "bader_charge_e": -1.86}, {"element": "Zr", "height_ang": 2.14, "neighbours_ang": "3 N at 2.277, 3 N at 2.296", "bader_charge_e": 2.03}, {"element": "N", "height_ang": 3.43, "neighbours_ang": "3 Zr at 2.277, 3 Zr at 2.288", "bader_charge_e": -1.98}], "cell_ang": [[3.243, 0.0, 0.0], [1.621, 2.808, 0.0], [-0.94, 1.329, 21.426]], "atoms_ang": ["N 3.243 1.872 0.654", "Zr 1.621 0.936 1.996", "N 1.621 2.808 3.306", "Zr 3.243 1.872 4.603", "N 1.621 0.936 5.956", "Zr 1.621 2.808 7.306", "N 3.243 1.872 8.578", "Zr 1.621 0.936 9.892", "N 0.681 2.265 11.504", "Zr 2.302 1.329 12.834", "N 2.302 3.202 14.129", "Zr 0.681 2.265 15.445", "N 2.302 1.329 16.792", "Zr 2.302 3.202 18.125", "N 0.681 2.265 19.433", "Zr 2.302 1.329 20.744"]}}, "energy_at_the_straight_path's_end_mJ_per_m2": {"r2SCAN": 1050, "PBEsol": 1170, "RPBE": 1020, "LDA": 1223, "r2SCAN in VASP": 1041}, "perfect_crystal_r2SCAN": {"space_group": "Fm-3m (225)", "unstrained_cell_to_which_the_indices_refer": {"a_ang": 4.586, "b_ang": 4.586, "c_ang": 4.586, "alpha": 90.0, "beta": 90.0, "gamma": 90.0}, "bulk_modulus_at_fixed_shape_and_sites_GPa": 262, "atoms": [{"element": "N", "neighbours_ang": "6 Zr at 2.293", "bader_charge_e": -1.98}, {"element": "Zr", "neighbours_ang": "6 N at 2.293", "bader_charge_e": 1.98}]}, "run_times": ["r²SCAN relaxation of the perfect crystal, in our DFT code (2 atoms): 22 s on 8 vCPUs (AMD EPYC).", "a search of paths of slip on the learned potential PET-MAD (10 atoms): 20 s on 16 vCPUs (AMD EPYC).", "r²SCAN single points of the perfect crystal, in our DFT code (16 atoms): 503 s on 8 vCPUs (AMD EPYC 9755).", "r²SCAN relaxations and single points along a slip, in our DFT code, 11 runs (16 atoms): 385 to 755 s each on 16 vCPUs (AMD EPYC 9755, Intel Xeon 6975P-C).", "r²SCAN relaxations and single points along a slip, in our DFT code, in which at least one calculation stopped for want of memory (16 atoms): 865 s on 16 vCPUs (Intel Xeon 6975P-C).", "PBEsol search for the perfect crystal's volume, in our DFT code (2 atoms): 23 s on 8 vCPUs (Intel Xeon).", "PBEsol single points on r²SCAN's structures, in our DFT code (16 atoms): 459 s on 16 vCPUs (AMD EPYC 9755).", "RPBE search for the perfect crystal's volume, in our DFT code (2 atoms): 23 s on 8 vCPUs (Intel Xeon).", "RPBE single points on r²SCAN's structures, in our DFT code (16 atoms): 459 s on 16 vCPUs (AMD EPYC 9755).", "LDA search for the perfect crystal's volume, in our DFT code (2 atoms): 22 s on 8 vCPUs (Intel Xeon).", "LDA single points on r²SCAN's structures, in our DFT code (16 atoms): 423 s on 16 vCPUs (AMD EPYC 9755)."]}